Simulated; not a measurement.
{"material": "I4/mmm Ba₂ZnN₂(101) on Cmce LaOS(111)", "family": "junctions of semiconductors and insulators", "design": {"substrate": "LaOS", "film": "Ba2ZnN2", "fit": 1}, "method": "One abrupt interface between two stoichiometric slabs in vacuum, at 0 K, with the film strained to the substrate. Each crystal was relaxed beforehand in r²SCAN+rVV10 in VASP. The learned potential PET-MAD ranked its faces and endings, and with D3 chose the arrangement, and but for a ferromagnet set the film's thinning and inner displacements and each slab's far face, which DFT holds as they are. r²SCAN+rVV10 in our DFT code (PAW, 480 eV, dipole correction) relaxed up to 6 Å on each side of the interface, and the same atoms of each slab alone, for up to three pairs of endings. The values are those of the pair with the highest work of separation less what its two cuts cost in the potential. Band edges are those of the unstrained bulk crystals in HSE06, plus any spin–orbit shift from r²SCAN in VASP, lined up by the atoms' potentials in each slab's middle, and followed to the interface along any field there.", "check_against_measurements": {"summary": "The valence offsets were compared with published measurements on 103 pairs, whatever face was measured, and the conduction offsets on 40, many of them derived from measured gaps. They were 0.91 and 0.93 eV off (root mean square). Half of the valence offsets were within 0.38 eV, but 19 missed by over 1 eV, and the worst by 3.9 eV. Sorted afterwards, those with a face that is said to be made neutral by a partly filled plane, or with a warning of a field, did no better than predicting no change, and those with a gap of over 6 eV were about 1.2 eV off. The work and the dipole are unchecked. About a fifth of the library was added after this comparison: most of its magnets, ordered alloys and semimetals, every crystal of over 24 atoms, and those with Pr, Nd or a noble gas.", "properties": {"valence offset": {"bar": "missed, with a mean error in a change of 0.92 eV, against a bar of 0.35 and 1.76 for predicting no change", "least_change_taken_as_resolved": "0.95 eV"}, "conduction offset": {"bar": "missed, with a mean error in a change of 0.70 eV, against a bar of 0.35 and 1.42 for predicting no change", "least_change_taken_as_resolved": "0.95 eV"}}}, "known_limit": "Our DFT code often warns that a k-mesh, which is shifted off Γ, lacks the crystal's symmetry. For 107 bulk crystals with that warning, the HSE06 gaps were within 0.1 eV of VASP's. Its effect on the slabs is untested.", "warnings": ["Nothing tests whether the two crystals would react, or whether this interface could be grown. Other faces, endings or oxygen contents can give very different values."], "substrate": {"formula": "LaOS", "space_group": "Cmce", "lattice_lengths_A": [13.189, 5.927, 5.923], "face": "(111)", "cells_in_the_ending": 1, "outer_planes_before_relaxing": "La₂, O₂S at 0.4 Å, S₂ at 1.4 Å, O₂S at 2.4 Å", "hse06_gap_eV": 2.51, "spin_orbit_coupling_included": true, "bare_ionisation_energy_eV": 3.67, "bare_electron_affinity_eV": 1.16}, "film": {"formula": "Ba2ZnN2", "space_group": "I4/mmm", "lattice_lengths_A": [4.146, 4.146, 12.914], "face": "(101)", "cells_in_the_ending": 1, "outer_planes_before_relaxing": "Ba, N at 0.8 Å, Zn at 1.4 Å, N at 1.9 Å", "hse06_gap_eV": 1.18, "spin_orbit_coupling_included": true, "bare_ionisation_energy_eV": 1.98, "bare_electron_affinity_eV": 0.79}, "fit": "2 cells of Ba₂ZnN₂(101) on 1 of LaOS(111), with [11-1] along [1-10], in 58.0 Å² and 120 atoms; the film is strained by +2.0% and +1.1% in the plane and −1.5% along its normal", "values": {"valence_offset_eV": 0.21, "conduction_offset_eV": -1.12, "work_of_separation_J_per_m2": 1.64, "shortest_distance_across_A": 2.47, "interface_dipole_eV": -1.48, "alignment": "straddling (type I), with the lower conduction edge in Ba₂ZnN₂ and the higher valence edge in Ba₂ZnN₂"}, "standard_errors": {}, "definitions": {"valence_offset_eV": "The film's valence edge less the substrate's.", "conduction_offset_eV": "The film's conduction edge less the substrate's.", "work_of_separation_J_per_m2": "The energy to part the interface into two relaxed slabs, with the film still strained.", "shortest_distance_across_A": "The shortest distance between an atom of the substrate and one of the film.", "interface_dipole_eV": "How far joining raises the film's levels against the substrate's, from where a common vacuum level puts them."}, "search": ["the learned potential PET-MAD, with D3's dispersion, relaxed 32 placings, and has a work of separation of 1.63 J/m² for this one", "LaOS ends, before relaxing and in one cell of its face, in La₂, O₂S at 0.4 Å, S₂ at 1.4 Å, O₂S at 2.4 Å", "Ba₂ZnN₂ ends, before relaxing and in one cell of its face, in Ba, N at 0.8 Å, Zn at 1.4 Å, N at 1.9 Å"], "other_endings": [], "bonding": "shortest distance across 2.47 Å (N–La, the film's atom first); contacts within 1.17 times their covalent radii and 0.7 Å of both atoms' shortest: N–La 3.4 per nm² at 2.47–2.48 Å, Ba–O 3.4 per nm² at 2.65–2.69 Å, Zn–La 3.4 per nm² at 3.10–3.12 Å, Ba–S 6.9 per nm² at 3.16–3.21 Å", "structure": {"cell_A": [[7.23, 0.0, 0.0], [-2.43, 8.019, 0.0], [0.0, 0.0, 56.0]], "symbols": "La La O S O S S O S O La La La La O S O S S O S O La La La La O S O S S O S O La La La La O S O S S O S O La La La La O S O S S O S O La La Ba N Zn N Ba Ba N Zn N Ba Ba N Zn N Ba Ba N Zn N Ba Ba N Zn N Ba Ba N Zn N Ba Ba N Zn N Ba Ba N Zn N Ba Ba N Zn N Ba Ba N Zn N Ba Ba N Zn N Ba Ba N Zn N Ba", "substrate_atoms": 60, "positions_from_the_learned_potential_A": [[4.3, 5.78, 7.44], [5.53, 1.61, 7.45], [2.69, 7.4, 7.67], [1.04, 0.34, 6.86], [4.1, 3.44, 7.61], [0.32, 3.4, 8.59], [-0.28, 5.41, 8.6], [3.56, 5.48, 9.57], [1.12, 0.36, 8.95], [4.75, 1.43, 9.61], [3.12, 3.15, 9.77], [1.87, 7.13, 9.86], [6.47, 1.98, 11.18], [5.27, 5.97, 11.18], [4.77, 3.67, 11.48], [0.86, 4.64, 11.49], [3.6, 7.65, 11.52], [0.24, 7.75, 12.49], [2.07, 1.73, 12.49], [5.97, 1.84, 13.46], [1.46, 4.83, 13.49], [4.78, 5.81, 13.51], [3.09, 7.51, 13.84], [4.31, 3.5, 13.84], [-0.78, 6.34, 15.13], [0.44, 2.33, 15.13], [7.19, 0.02, 15.46], [3.28, 1.0, 15.48], [6.0, 3.99, 15.51], [2.67, 4.1, 16.48], [2.07, 6.1, 16.48], [-1.26, 6.22, 17.46], [3.89, 1.19, 17.48], [-0.02, 2.17, 17.5], [5.52, 3.87, 17.84], [4.31, 7.88, 17.84], [1.65, 2.69, 19.12], [0.44, 6.7, 19.12], [-0.04, 4.39, 19.45], [3.28, 5.38, 19.48], [1.2, 0.34, 19.5], [5.1, 0.46, 20.47], [4.5, 2.46, 20.48], [1.17, 2.57, 21.44], [3.89, 5.57, 21.49], [-0.02, 6.54, 21.49], [0.71, 0.22, 21.8], [-0.5, 4.23, 21.8], [1.62, 7.06, 23.15], [2.86, 3.06, 23.13], [2.39, 0.75, 23.38], [5.69, 1.71, 23.42], [1.2, 4.71, 23.43], [5.13, 4.83, 24.45], [4.51, 6.84, 24.44], [1.05, 6.89, 25.52], [6.33, 1.92, 25.41], [2.36, 2.88, 25.54], [0.59, 4.52, 25.77], [1.78, 0.56, 25.76], [-1.01, 4.05, 49.14], [4.03, 3.41, 48.01], [2.3, 2.87, 48.0], [0.55, 2.32, 47.72], [5.37, 1.61, 46.5], [0.52, 4.54, 45.4], [5.45, 3.88, 44.46], [3.76, 3.32, 44.03], [2.12, 2.71, 43.49], [-0.36, 2.06, 42.68], [3.09, 0.94, 41.49], [-0.59, 4.28, 40.67], [4.99, 3.69, 40.14], [3.35, 3.09, 39.6], [0.88, 2.43, 38.79], [4.32, 1.31, 37.6], [0.65, 4.66, 36.78], [-1.0, 4.06, 36.25], [4.59, 3.46, 35.71], [2.12, 2.81, 34.9], [5.56, 1.68, 33.71], [3.1, 1.02, 32.89], [0.24, 4.44, 32.36], [5.81, 3.88, 31.87], [3.41, 3.23, 31.1], [-0.41, 2.06, 29.7], [4.36, 1.34, 28.98], [1.44, 4.83, 28.7], [-0.19, 4.32, 28.08], [4.28, 3.51, 27.22], [0.21, 0.04, 49.14], [2.82, 7.42, 48.01], [1.09, 6.88, 48.0], [-0.67, 6.33, 47.72], [4.15, 5.62, 46.5], [1.73, 0.53, 45.4], [4.23, 7.89, 44.46], [2.54, 7.33, 44.03], [0.9, 6.72, 43.49], [-1.57, 6.07, 42.68], [1.87, 4.95, 41.49], [0.62, 0.27, 40.67], [3.78, 7.7, 40.14], [2.14, 7.1, 39.6], [-0.33, 6.44, 38.79], [3.11, 5.32, 37.6], [1.86, 0.65, 36.78], [0.22, 0.06, 36.25], [3.38, 7.47, 35.71], [0.9, 6.82, 34.9], [4.35, 5.69, 33.71], [1.88, 5.03, 32.89], [1.45, 0.43, 32.36], [4.59, 7.89, 31.87], [2.19, 7.24, 31.1], [-1.62, 6.08, 29.73], [3.15, 5.36, 29.02], [2.65, 0.8, 28.68], [1.02, 0.28, 28.07], [3.05, 7.48, 27.21]], "relaxed_positions_A": [[4.3, 5.78, 7.44], [5.53, 1.61, 7.45], [2.69, 7.4, 7.67], [1.04, 0.34, 6.86], [4.1, 3.44, 7.61], [0.32, 3.4, 8.59], [-0.28, 5.41, 8.6], [3.56, 5.48, 9.57], [1.12, 0.36, 8.95], [4.75, 1.43, 9.61], [3.12, 3.15, 9.77], [1.87, 7.13, 9.86], [6.47, 1.98, 11.18], [5.27, 5.97, 11.18], [4.77, 3.67, 11.48], [0.86, 4.64, 11.49], [3.6, 7.65, 11.52], [0.24, 7.75, 12.49], [2.07, 1.73, 12.49], [5.97, 1.84, 13.46], [1.46, 4.83, 13.49], [4.78, 5.81, 13.51], [3.09, 7.51, 13.84], [4.31, 3.5, 13.84], [-0.78, 6.34, 15.13], [0.44, 2.33, 15.13], [7.19, 0.02, 15.46], [3.28, 1.0, 15.48], [6.0, 3.99, 15.51], [2.67, 4.1, 16.48], [2.07, 6.1, 16.48], [-1.26, 6.22, 17.46], [3.89, 1.19, 17.48], [-0.02, 2.17, 17.5], [5.52, 3.87, 17.84], [4.31, 7.88, 17.84], [1.65, 2.69, 19.12], [0.44, 6.7, 19.12], [-0.04, 4.39, 19.45], [3.28, 5.38, 19.48], [1.2, 0.34, 19.5], [5.1, 0.46, 20.47], [4.5, 2.46, 20.48], [1.17, 2.57, 21.44], [3.88, 5.56, 21.48], [-0.02, 6.54, 21.49], [0.71, 0.22, 21.81], [-0.5, 4.23, 21.81], [1.61, 7.06, 23.16], [2.85, 3.05, 23.14], [2.38, 0.75, 23.4], [5.7, 1.72, 23.47], [1.19, 4.71, 23.45], [5.11, 4.83, 24.47], [4.49, 6.83, 24.47], [1.05, 6.9, 25.52], [6.32, 1.91, 25.47], [2.35, 2.89, 25.54], [0.58, 4.52, 25.77], [1.77, 0.56, 25.77], [-0.98, 4.05, 49.22], [4.05, 3.41, 48.09], [2.33, 2.88, 48.08], [0.57, 2.32, 47.8], [5.39, 1.62, 46.58], [0.54, 4.55, 45.48], [5.47, 3.88, 44.54], [3.78, 3.32, 44.11], [2.14, 2.72, 43.57], [-0.33, 2.07, 42.76], [3.11, 0.94, 41.57], [-0.57, 4.29, 40.75], [5.01, 3.7, 40.22], [3.37, 3.09, 39.68], [0.9, 2.44, 38.87], [4.34, 1.32, 37.68], [0.67, 4.66, 36.86], [-0.98, 4.07, 36.33], [4.61, 3.47, 35.79], [2.14, 2.81, 34.98], [5.58, 1.69, 33.79], [3.12, 1.03, 32.97], [0.26, 4.45, 32.44], [5.83, 3.89, 31.94], [3.39, 3.22, 31.17], [-0.4, 2.07, 29.76], [4.35, 1.33, 29.04], [1.43, 4.83, 28.75], [-0.19, 4.33, 28.12], [4.26, 3.5, 27.27], [0.23, 0.04, 49.22], [2.84, 7.42, 48.09], [1.11, 6.89, 48.08], [-0.65, 6.33, 47.8], [4.17, 5.63, 46.58], [1.76, 0.54, 45.48], [4.25, 7.89, 44.54], [2.56, 7.33, 44.11], [0.92, 6.73, 43.57], [-1.55, 6.08, 42.76], [1.89, 4.95, 41.57], [0.65, 0.28, 40.75], [3.8, 7.71, 40.22], [2.16, 7.1, 39.68], [-0.31, 6.45, 38.87], [3.13, 5.33, 37.68], [1.88, 0.65, 36.86], [0.24, 0.06, 36.33], [3.4, 7.48, 35.79], [0.93, 6.82, 34.98], [4.37, 5.7, 33.79], [1.91, 5.04, 32.97], [1.47, 0.44, 32.44], [4.61, 7.9, 31.94], [2.18, 7.24, 31.17], [-1.61, 6.09, 29.8], [3.14, 5.35, 29.08], [2.65, 0.8, 28.73], [1.02, 0.29, 28.11], [3.02, 7.47, 27.25]], "largest_force_eV_per_A": 0.013}, "run_times": ["structure search with the learned potential PET-MAD and D3 (120 atoms): 220 s on 16 vCPUs (AMD EPYC).", "r²SCAN+rVV10 potentials and edges of a bulk crystal in our DFT code, 2 runs (5 to 12 atoms): 5 to 8 s each on 16 vCPUs (AMD EPYC).", "HSE06 band edges of a bulk crystal in our DFT code, 2 runs (5 to 12 atoms): 9 to 12 s each on 16 vCPUs (AMD EPYC, Intel Xeon).", "r²SCAN+rVV10 relaxation of a slab in our DFT code, 3 runs (60 to 120 atoms): 32 to 381 s each on 16 vCPUs (AMD EPYC, Intel Xeon).", "r²SCAN+rVV10 single point of a slab in our DFT code, 3 runs (60 to 120 atoms): 45 to 283 s each on 16 vCPUs (AMD EPYC)."]}